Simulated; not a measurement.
{"series": "Pairs of Si on a site of Ga with a defect on a site of Ga in zinc-blende GaP, at the charge 0", "what_changes": "the partner", "about": "These values are gathered from the members' own records, and the series may have further members that aren't given here. A pair of members is compared in the methods that have both. The methods disagree on it if two put it in opposite orders, each by more than any stated margin, and it's otherwise too close to tell if one is within that margin. Signs are counted likewise. A percentage is null where the mean size is within the margin. Agreement between methods doesn't show that they're right.", "quantities": [{"quantity": "the relaxation volume, in Å³", "methods_and_checks": ["Plane-wave PAW DFT, from supercells' stresses, with each method on its own lattice. Against measurements, and as a share of their mean size, HSE06 missed the volumes of 12 dopants in Si, Ge, GaAs and diamond by 20% on average, the pressure shifts of 16 levels in Si, Ge, GaAs and InP by 19%, and the traceless dipoles of 6 defects in Si and diamond by 26%, with every clear sign right. Most of those levels' shifts are largely the band's own. No other host was checked, and so no oxide or nitride."], "members": [{"member": "Cd on a site of Ga", "HSE06": 4.5, "DD-r²SCAN": 5.0, "r²SCAN": 5.1}, {"member": "Mg on a site of Ga", "HSE06": 2.6, "DD-r²SCAN": 3.4, "r²SCAN": 3.5}, {"member": "Si on a site of Ga", "HSE06": -6.2, "DD-r²SCAN": -5.1, "r²SCAN": -5.1}, {"member": "Zn on a site of Ga", "HSE06": -4.6, "DD-r²SCAN": -4.5, "r²SCAN": -4.8}, {"member": "a vacancy of Ga", "HSE06": -12.7, "DD-r²SCAN": -12.1, "r²SCAN": -13.3}], "agreement": {"margin": 0.7, "all methods": {"on_each_member's_sign": {"agree": 5, "disagree": 0}, "on_each_pair's_order": {"agree": 9, "disagree": 0, "too_close_to_tell": 1}}, "DD-r²SCAN against HSE06": {"on_each_member's_sign": {"agree": 5, "disagree": 0}, "on_each_pair's_order": {"agree": 9, "disagree": 0, "too_close_to_tell": 1}, "mean_difference": 0.62, "mean_absolute_difference_as_percent_of_the_mean_size": 10.1, "mean_absolute_difference_in_changes_between_members_as_percent_of_their_mean_size": 5.3}, "r²SCAN against HSE06": {"on_each_member's_sign": {"agree": 5, "disagree": 0}, "on_each_pair's_order": {"agree": 9, "disagree": 0, "too_close_to_tell": 1}, "mean_difference": 0.36, "mean_absolute_difference_as_percent_of_the_mean_size": 11.1, "mean_absolute_difference_in_changes_between_members_as_percent_of_their_mean_size": 10.4}}}]}